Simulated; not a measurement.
{"reaction": "Pt(MeCp)(CH3)3 + SiH2 → Pt(SiH2CH3)(MeCp)(CH3)2", "what": "Insertion in the gas: SiH2 inserts into the Pt–CH3 bond.", "abbreviations": {"MeCp": "methylcyclopentadienyl, C6H7"}, "about": "One reaction of two uncharged molecules in the gas. The first is a precursor for atomic layer or chemical vapour deposition, a fragment of one or the product of its earlier exchanges, and the other a co-reactant, etchant, by-product or radical that it may meet. Such reactions run where doses overlap, and are only analogues of those on a surface. The reaction was listed by rule, so the same pair may react faster in another way, and its molecules may never have been made. Each is taken as a monomer, though some, such as BH3 and many of Al's, dimerise. Formulas show which atoms are joined, and no multiple bonds.", "method": {"program": "PySCF 2.15.1, in Gaussian basis sets with density fitting. Elements beyond Kr have scalar-relativistic core potentials, and lighter ones no relativity.", "search": "The learned potential OrbMol-v2 searched each molecule's shapes, conformers and spins. It sought the path from random guesses with the bonds half made, and by drawing the free molecules together, and followed each saddle down on both sides. Isomers of one complex are taken to interconvert freely.", "structures": "The lowest few forms of each molecule and the lowest path's saddles were relaxed in ωB97X-D3(BJ), in def2-TZVP with def2-SVP on C and H. So were that path's intermediates, and the reactants' complex and the deepest one where the potential binds them by over 34 kJ/mol, in one whole spin. That functional also gave the harmonic vibrations (by finite differences), the dipoles, the Mayer bond orders and the Hirshfeld charges, whose free atoms are spherical, spin-restricted Hartree–Fock ones.", "energies": "Single points on those structures in def2-TZVPD, with no counterpoise correction. ωB97M-V is the main method, and each molecule has the spin that is lowest in it. Open shells are unrestricted, and so is a singlet saddle, pair's complex or molecule with a partly filled d shell, where ωB97X-D3(BJ) finds that lower. Those states were tested for stability only in that functional, from which the others start. The d⁰ molecules of Cr, Ru and Os were tested too, unless a doubt says otherwise, but are taken as open shells only where all four functionals prefer that by 8 kJ/mol or more, since exact exchange favours it. Other singlet molecules are restricted and untested. r²SCAN has no exact exchange, and usually puts barriers too low. Spin–orbit coupling is left out, but for the levels of free O, OH and halogen atoms, which are from separate first-order PBE0 runs in our DFT code.", "thermal_terms": "Ideal gases at 1 bar, of rigid rotors with unscaled harmonic vibrations, each in one conformer. The entropy of modes under about 100 cm⁻¹ is damped by Grimme's formula. All the methods share these terms.", "rates": "Transition-state theory from the free reactants over each saddle, with Eckart's tunnelling. That is in series with their meeting, as hard spheres 5 Å across, and with the products' parting, by detailed balance with such a meeting (or for a single product, with its falling apart at kT/h). They're forward rates, in the limit of high pressure, with any complex in a steady state. An error of 10 kJ/mol changes one eightfold at 300 °C. The shared entropies' error can be tenfold too, and isn't in the spread."}, "known_errors": ["Against measurements on small molecules, ωB97M-V missed three of our five marks. Its reaction enthalpies are off by 7 kJ/mol on average (8%) in 27 cases with no transition metal, which passed, and by 20 (24%) in 14 with one, which missed. Its 16 rates of abstraction are off threefold on average, which passed. Its 12 other rates are off twentyfold, and their changes between like cases by 106%, which missed. The worst are its only two of transition metals: Ti(NMe2)4 with NH3 is ten million times too slow, for no known reason, and Fe(CO)4 with H2, which changes spin, 20,000 times too fast. Its 20 activation energies are off by 7 kJ/mol (42%), which missed. In that order CCSD(T), which lacks that Ti case, is off by 6%, 16%, elevenfold, eightfold and 21%. Four more cases have no calculated rate. Nearly all the rates are of silanes and germanes, and none is of Mo, W, Ru, Rh or Ir, nor of an exchange between centres, a silylation, an addition to an oxo or a transfer of O.", "In 47 random cases with a rate, most of them small, a separate search from other random starts gave one over ten times higher in 1 (2%), by 300,000 times, and over ten times lower in 2.", "DFT refines only the potential's lowest saddle for a stage, unless that fails. "], "molecules": {"Pt(MeCp)(CH3)3": {"spin": "singlet", "reacting_bonds": ["Pt–C 2.05 Å, order 0.95"], "charges_e": ["Pt +0.49"], "dipole_D": 1.75, "symmetry_number": 1}, "SiH2": {"spin": "singlet", "dipole_D": 0.27, "symmetry_number": 2}, "Pt(SiH2CH3)(MeCp)(CH3)2": {"spin": "singlet", "reacting_bonds": ["Pt–Si 2.29 Å, order 0.93", "Si–C 1.88 Å, order 1.10"], "charges_e": ["Pt +0.39", "Si +0.20"], "dipole_D": 2.06, "symmetry_number": 1}}, "the_parted_bond_in_the_product": "Pt–C 3.45 Å, order 0.00", "reaction_enthalpy_at_298_K_kJ_mol": {"ωB97M-V": -347.2, "PW6B95-D3(BJ)": -353.6, "PBE0-D3(BJ)": -363.4, "r²SCAN-D4": -364.9, "range": "17.7 kJ/mol, 5% of their mean size", "signs": "agree"}, "of_which_zero_point_kJ_mol": 17.9, "reaction_entropy_at_298_K_J_mol_K": -169.8, "ωB97M-V_reaction_free_energy_at_1_bar_kJ_mol": {"100 °C": -284.1, "200 °C": -267.5, "300 °C": -251.2, "400 °C": -235.0}, "paths": [{"whole_spin": "singlet", "tries": 240, "path": "The lowest found. A lower one may exist.", "stages": [{"saddle_between": "the reactants' complex and the product, by descents in DFT", "imaginary_mode_cm-1": "218i", "enthalpy_over_the_free_reactants_at_298_K_kJ_mol": {"ωB97M-V": 11.1, "PW6B95-D3(BJ)": -13.5, "PBE0-D3(BJ)": -18.0, "r²SCAN-D4": -29.0, "range": "40.1 kJ/mol, 224% of their mean size", "signs": "differ"}, "of_which_zero_point_kJ_mol": 13.6, "entropy_at_298_K_J_mol_K": -178.8, "parting": ["Pt–C 2.09 Å, order 0.86"], "forming": ["Pt–Si 2.58 Å, order 0.53", "Si–C 2.65 Å, order 0.20"], "charge_on_the_first_reactants_atoms_e": 0.18, "structure_Å": "Pt 0.00 0.00 0.00; C -0.43 -0.04 -2.01; H -0.63 -1.08 -2.30; H -1.32 0.58 -2.21; H 0.41 0.35 -2.59; C 1.80 -0.75 -0.67; H 1.61 -1.52 -1.43; H 2.34 -1.21 0.17; H 2.43 0.04 -1.11; C 0.46 1.99 -0.48; H 0.70 2.68 0.35; H -0.47 2.37 -0.92; H 1.27 2.04 -1.22; C -2.90 1.53 1.08; H -3.83 1.45 1.66; H -3.16 1.81 0.05; H -2.30 2.35 1.52; C -2.13 0.24 1.12; C -1.33 -0.25 2.23; H -1.09 0.33 3.12; C -0.82 -1.50 1.90; H -0.11 -2.08 2.49; C -1.28 -1.84 0.57; H -1.13 -2.79 0.06; C -2.19 -0.80 0.16; H -2.75 -0.78 -0.77; Si 1.65 1.04 1.69; H 2.82 1.64 0.95; H 1.16 2.35 2.32"}], "lowest_complexes_found": [{"what": "the reactants' complex", "enthalpy_over_the_free_reactants_at_298_K_kJ_mol": {"ωB97M-V": -23.9, "PW6B95-D3(BJ)": -39.8, "PBE0-D3(BJ)": -39.7, "r²SCAN-D4": -38.7, "range": "15.9 kJ/mol, 45% of their mean size", "signs": "agree"}, "entropy_at_298_K_J_mol_K": -181.8, "parting": ["Pt–C 2.07 Å, order 0.95"], "forming": ["Pt–Si 2.93 Å, order 0.27", "Si–C 2.97 Å, order 0.06"], "charge_on_the_first_reactants_atoms_e": 0.24}]}], "rates": {"°C": [100, 200, 300, 400], "log10_rate_constant_cm3_per_molecule_and_s": {"ωB97M-V": [-17.2, -16.6, -16.2, -15.9], "PW6B95-D3(BJ)": [-13.8, -13.9, -14.0, -14.0], "PBE0-D3(BJ)": [-13.2, -13.4, -13.6, -13.6], "r²SCAN-D4": [-11.6, -12.2, -12.6, -12.8], "range": [5.6, 4.4, 3.6, 3.1]}, "ωB97M-V_log10_chance_per_collision": [-7.8, -7.3, -6.9, -6.6], "ωB97M-V_limited_at_300_°C_by": "a saddle", "ωB97M-V_tunnelling_factor_at_the_highest_saddle": [1.0, 1.0, 1.0, 1.0]}, "doubts": ["A single product has to lose its energy in collisions, so at a reactor's low pressure the rate can be far lower, or the product may fall apart in another way.", "Some of these results are doubtful; see the notes after them."], "notes_on_the_results": {"doubts": ["DFT didn't confirm the potential's lowest saddle for a stage of the singlet path, so the one given is from its next, which was up to 39 kJ/mol higher."]}, "run_times": ["search over shapes, conformers and spins, with the learned potential OrbMol-v2, 2 runs (26 to 29 atoms): 144 to 188 s each on 16 vCPUs (AMD EPYC, Intel Xeon).", "ωB97X-D3(BJ) relaxations and vibrations, and single points in four functionals, in PySCF (26 atoms): 2,424 s on 8 vCPUs (Intel Xeon).", "search over shapes, conformers and spins, with the learned potential OrbMol-v2 (3 atoms): 13 s on 4 vCPUs (Intel Xeon).", "ωB97X-D3(BJ) relaxations and vibrations, and single points in four functionals, in PySCF (3 atoms): 13 s on 4 vCPUs (AMD EPYC).", "ωB97X-D3(BJ) relaxations and vibrations, and single points in four functionals, in PySCF (29 atoms): 3,768 s on 16 vCPUs (AMD EPYC).", "search for a reaction's path, with the learned potential OrbMol-v2, 2 runs (29 atoms): 1,181 to 2,560 s each on 16 vCPUs (AMD EPYC, Intel Xeon).", "ωB97X-D3(BJ) saddle search and vibrations, and single points in four functionals, in PySCF (29 atoms): 15,049 s on 16 vCPUs (AMD EPYC).", "ωB97X-D3(BJ) descents from a saddle, in PySCF (29 atoms): 3,258 s on 16 vCPUs (Intel Xeon).", "ωB97X-D3(BJ) relaxation of a complex, its vibrations, and single points in four functionals, in PySCF (29 atoms): 2,489 s on 16 vCPUs (Intel Xeon)."]}